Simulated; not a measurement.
{"series": "Adsorption of light diatomic gases on GaN(0001), with OH on three in four of the top Ga atoms and H₂O on the rest", "what_changes": "the molecule", "about": "These values are gathered from the members' own records, and the series may have further members that aren't given here. A pair of members is compared in the methods that have both. The methods disagree on it if two put it in opposite orders, each by more than any stated margin, and it's otherwise too close to tell if one is within that margin. Signs are counted likewise. A percentage is null where the mean size is within the margin. Agreement between methods doesn't show that they're right.", "quantities": [{"quantity": "adsorption energy, in eV", "methods_and_checks": ["Plane-wave PAW DFT, with one adsorbate in a periodic slab's cell. A learned potential proposed the poses, r²SCAN+rVV10 relaxed the best, and the other functionals took its lowest structure, which they relaxed again on metals and left as it was elsewhere, so another form may be lower in them. Each value is for the lowest structure found in which the adsorbate stays whole, counted from the clean slab and the free adsorbate, and is negative for binding. A member that reacted in every start, or in effect in its lowest structure, is missing. Reactions weren't searched for and no barrier was calculated, so a member with no remark on a lower product may be only metastable too. Members can also differ in their cell, as each one's coverage shows, and unlike surfaces in their slab's thickness and in how fully they're ended."], "members": [{"member": "H2", "note": "1.0 per nm²; no bond to the surface; counted from a metastable form of the clean slab; its class is unchecked against measurements", "r²SCAN+rVV10": -0.07, "rev-vdW-DF2": -0.07, "RPBE-D3": -0.09, "HSE06-D3": -0.09, "ωB97M-V": -0.07}, {"member": "N2", "note": "1.0 per nm²; hydrogen-bonded; counted from a metastable form of the clean slab; its class is unchecked against measurements", "r²SCAN+rVV10": -0.13, "rev-vdW-DF2": -0.11, "RPBE-D3": -0.12, "HSE06-D3": -0.13, "ωB97M-V": -0.12}, {"member": "CO", "note": "1.0 per nm²; no bond to the surface; counted from a metastable form of the clean slab; the search also met a lower product of a reaction, at -1.07 eV in r²SCAN+rVV10; its class is unchecked against measurements", "r²SCAN+rVV10": -0.2, "rev-vdW-DF2": -0.18, "RPBE-D3": -0.18, "HSE06-D3": -0.21, "ωB97M-V": -0.17}, {"member": "NO", "note": "1.0 per nm²; hydrogen-bonded; counted from a metastable form of the clean slab; its class is unchecked against measurements", "r²SCAN+rVV10": -0.22, "rev-vdW-DF2": -0.22, "RPBE-D3": -0.18, "HSE06-D3": -0.18, "ωB97M-V": -0.16}, {"member": "O2", "note": "1.0 per nm²; no bond to the surface; counted from a metastable form of the clean slab; its class is unchecked against measurements", "r²SCAN+rVV10": -0.13, "rev-vdW-DF2": -0.09, "RPBE-D3": -0.1, "HSE06-D3": -0.1, "ωB97M-V": -0.11}], "agreement": {"margin": 0.05, "all methods": {"on_each_member's_sign": {"agree": 5, "disagree": 0}, "on_each_pair's_order": {"agree": 3, "disagree": 0, "too_close_to_tell": 7}}, "rev-vdW-DF2 against r²SCAN+rVV10": {"on_each_member's_sign": {"agree": 5, "disagree": 0}, "on_each_pair's_order": {"agree": 6, "disagree": 0, "too_close_to_tell": 4}, "mean_difference": 0.016, "mean_absolute_difference_as_percent_of_the_mean_size": 10.7, "mean_absolute_difference_in_changes_between_members_as_percent_of_their_mean_size": 27.0}, "RPBE-D3 against r²SCAN+rVV10": {"on_each_member's_sign": {"agree": 5, "disagree": 0}, "on_each_pair's_order": {"agree": 6, "disagree": 0, "too_close_to_tell": 4}, "mean_difference": 0.016, "mean_absolute_difference_as_percent_of_the_mean_size": 16.0, "mean_absolute_difference_in_changes_between_members_as_percent_of_their_mean_size": 37.8}, "HSE06-D3 against r²SCAN+rVV10": {"on_each_member's_sign": {"agree": 5, "disagree": 0}, "on_each_pair's_order": {"agree": 5, "disagree": 0, "too_close_to_tell": 5}, "mean_difference": 0.008, "mean_absolute_difference_as_percent_of_the_mean_size": 13.3, "mean_absolute_difference_in_changes_between_members_as_percent_of_their_mean_size": 43.2}, "ωB97M-V against r²SCAN+rVV10": {"on_each_member's_sign": {"agree": 5, "disagree": 0}, "on_each_pair's_order": {"agree": 3, "disagree": 0, "too_close_to_tell": 7}, "mean_difference": 0.024, "mean_absolute_difference_as_percent_of_the_mean_size": 16.0, "mean_absolute_difference_in_changes_between_members_as_percent_of_their_mean_size": 37.8}}}]}